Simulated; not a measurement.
{"series": "Guests at the Σ9 (221)[1-10] symmetric tilt boundary of W (bcc)", "what_changes": "the guest", "about": "These values are gathered from the members' own records, and the series may have further members that aren't given here. A pair of members is compared in the methods that have both. The methods disagree on it if two put it in opposite orders, each by more than any stated margin, and it's otherwise too close to tell if one is within that margin. Signs are counted likewise. A percentage is null where the mean size is within the margin. Agreement between methods doesn't show that they're right.", "quantities": [{"quantity": "segregation energy, in eV: the guest's lowest form at the boundary less its lowest in the bulk, so negative where it's bound", "methods_and_checks": ["r²SCAN relaxations, from a learned potential's search, with the other methods as single points on those structures, scaled to their own lattices. They're at 0 K, with one guest in a small periodic cell. In our tests on 14 cases in metals, twice the area moved the lowest segregation energy by 0.04 eV on average (6% of the mean size, and at most 0.20 eV), and the change in the work of separation by 0.05 eV on average (5% of the mean size, and at most 0.39 eV). Harder searches on other potentials found a form over 0.05 eV lower, in the bulk or at the boundary, in none of 40 random cases, and on the faces in 1 of 40. This sort missed its lab check, of segregation energies in metals. Differences between guests' enthalpies in one metal were off by 0.43 eV, or 139% of their measured size. The median of three of our higher-energy boundaries stood for a polycrystal. Ours is the lowest site's energy at 0 K, while a measurement is made hot, and averages over many sites."], "members": [{"member": "H", "r²SCAN": -0.96, "PBEsol": -0.99, "RPBE": -0.91}, {"member": "B", "r²SCAN": -3.47, "PBEsol": -3.55, "RPBE": -3.22}, {"member": "O", "r²SCAN": -3.54, "PBEsol": -3.47, "RPBE": -3.28}, {"member": "Si", "r²SCAN": -2.1, "PBEsol": -1.96, "RPBE": -1.97}, {"member": "Cl", "r²SCAN": -3.49, "PBEsol": -3.09, "RPBE": -3.08}, {"member": "Ti", "r²SCAN": -0.17, "PBEsol": -0.09, "RPBE": -0.15}], "agreement": {"margin": 0.05, "all methods": {"on_each_member's_sign": {"agree": 6, "disagree": 0}, "on_each_pair's_order": {"agree": 12, "disagree": 1, "too_close_to_tell": 2}}, "PBEsol against r²SCAN": {"on_each_member's_sign": {"agree": 6, "disagree": 0}, "on_each_pair's_order": {"agree": 12, "disagree": 1, "too_close_to_tell": 2}, "mean_difference": 0.0967, "mean_absolute_difference_as_percent_of_the_mean_size": 5.8, "mean_absolute_difference_in_changes_between_members_as_percent_of_their_mean_size": 11.3}, "RPBE against r²SCAN": {"on_each_member's_sign": {"agree": 6, "disagree": 0}, "on_each_pair's_order": {"agree": 13, "disagree": 0, "too_close_to_tell": 2}, "mean_difference": 0.187, "mean_absolute_difference_as_percent_of_the_mean_size": 8.2, "mean_absolute_difference_in_changes_between_members_as_percent_of_their_mean_size": 10.5}}}, {"quantity": "change in the ideal work of separation, in eV for each guest, when the boundary is parted into two free faces, with the guest in its lowest form on or just under either face", "methods_and_checks": ["r²SCAN relaxations, from a learned potential's search, with the other methods as single points on those structures, scaled to their own lattices. They're at 0 K, with one guest in a small periodic cell. In our tests on 14 cases in metals, twice the area moved the lowest segregation energy by 0.04 eV on average (6% of the mean size, and at most 0.20 eV), and the change in the work of separation by 0.05 eV on average (5% of the mean size, and at most 0.39 eV). Harder searches on other potentials found a form over 0.05 eV lower, in the bulk or at the boundary, in none of 40 random cases, and on the faces in 1 of 40. This sort passed its lab check, of the sign of a guest's effect on cohesion in metals. Most of those measurements are loose, and the size of the change is unchecked."], "members": [{"member": "H", "r²SCAN": -1.03, "PBEsol": -0.88, "RPBE": -1.0}, {"member": "B", "r²SCAN": 0.61, "PBEsol": 0.82, "RPBE": 0.68}, {"member": "O", "r²SCAN": -1.79, "PBEsol": -1.6, "RPBE": -2.01}, {"member": "Si", "r²SCAN": -0.36, "PBEsol": -0.35, "RPBE": -0.32}, {"member": "Cl", "r²SCAN": -4.53, "PBEsol": -4.05, "RPBE": -4.47}, {"member": "Ti", "r²SCAN": -0.58, "PBEsol": -0.61, "RPBE": -0.5}], "agreement": {"margin": 0.05, "all methods": {"on_each_member's_sign": {"agree": 6, "disagree": 0}, "on_each_pair's_order": {"agree": 15, "disagree": 0}}, "PBEsol against r²SCAN": {"on_each_member's_sign": {"agree": 6, "disagree": 0}, "on_each_pair's_order": {"agree": 15, "disagree": 0}, "mean_difference": 0.168, "mean_absolute_difference_as_percent_of_the_mean_size": 12.0, "mean_absolute_difference_in_changes_between_members_as_percent_of_their_mean_size": 10.5}, "RPBE against r²SCAN": {"on_each_member's_sign": {"agree": 6, "disagree": 0}, "on_each_pair's_order": {"agree": 15, "disagree": 0}, "mean_difference": 0.01, "mean_absolute_difference_as_percent_of_the_mean_size": 5.6, "mean_absolute_difference_in_changes_between_members_as_percent_of_their_mean_size": 5.4}}}]}